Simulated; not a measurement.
{"material": "P-62m SrP(10-10) on P2₁/c ZrO₂(111)", "family": "junctions of semiconductors and insulators", "design": {"substrate": "ZrO2", "film": "SrP", "fit": 1}, "method": "One abrupt interface between two stoichiometric slabs in vacuum, at 0 K, with the film strained to the substrate. Indices are on the axes of each space group's standard setting. Each crystal was relaxed beforehand in r²SCAN+rVV10 in VASP. The learned potential PET-MAD ranked its faces and endings, and with D3 chose the arrangement, and but for magnetic metals and some other magnets set the film's thinning and inner displacements and each slab's far face, which DFT holds as they are. r²SCAN+rVV10 in our DFT code (PAW, 480 eV, dipole correction) relaxed up to 6 Å on each side of the interface, and the same atoms of each slab alone, for up to three pairs of endings. The values are those of the pair with the highest work of separation less the cost of its two cuts, which is the potential's less what the bare slabs gain in DFT. Band edges are those of the unstrained bulk crystals in HSE06, plus any spin–orbit shift from r²SCAN in VASP, lined up by the atoms' potentials in each slab's middle, and followed to the interface along any field there.", "check_against_measurements": {"summary": "The valence offsets were compared with published measurements on 103 pairs, whatever face was measured, and the conduction offsets on 40, many of them derived from measured gaps. They were 0.91 and 0.93 eV off (root mean square). Half of the valence offsets were within 0.38 eV, but 19 missed by over 1 eV, and the worst by 3.9 eV. Sorted afterwards, those with a face that is said to be made neutral by a partly filled plane, or with a warning of a field, did no better than predicting no change, and those with a gap of over 6 eV were about 1.2 eV off. The work and the dipole are unchecked. About a fifth of the library was added after this comparison: most of its magnets, ordered alloys and semimetals, every crystal of over 24 atoms, and those with Pr, Nd or a noble gas.", "properties": {"valence offset": {"bar": "missed, with a mean error in a change of 0.92 eV, against a bar of 0.35 and 1.76 for predicting no change", "least_change_taken_as_resolved": "0.95 eV"}, "conduction offset": {"bar": "missed, with a mean error in a change of 0.70 eV, against a bar of 0.35 and 1.42 for predicting no change", "least_change_taken_as_resolved": "0.95 eV"}}}, "warnings": ["Nothing tests how far the two crystals would react in time, or whether this interface could be grown. Other faces, endings or oxygen contents can give very different values."], "substrate": {"formula": "ZrO2", "space_group": "P2_1/c", "lattice_lengths_A": [5.141, 5.22, 5.318], "face": "(111)", "cells_in_the_ending": 1, "outer_planes_before_relaxing": "O₂, O₂ at 0.6 Å, Zr₃ at 1.1 Å, Zr at 1.4 Å", "on_the_relaxed_bare_face": "each element's outermost atom lies at a depth of 0.0 Å for O and 0.9 Å for Zr", "hse06_gap_eV": 5.2, "r2scan_rvv10_gap_without_spin_orbit_coupling_eV": 4.13, "spin_orbit_coupling_included": true, "bare_ionisation_energy_eV": 7.91, "bare_electron_affinity_eV": 2.71}, "film": {"formula": "SrP", "space_group": "P-62m", "lattice_lengths_A": [8.055, 8.055, 6.027], "face": "(10-10)", "cells_in_the_ending": 1, "outer_planes_before_relaxing": "SrP₂, Sr at 0.4 Å, Sr₂P₂ at 2.5 Å", "on_the_relaxed_bare_face": "each element's outermost atom lies at a depth of 0.0 Å for Sr and 0.1 Å for P", "note": "The lattice lengths are the unstrained crystal's, and the bare levels the strained film's.", "hse06_gap_eV": 1.14, "r2scan_rvv10_gap_without_spin_orbit_coupling_eV": 0.73, "spin_orbit_coupling_included": true, "bare_ionisation_energy_eV": 3.35, "bare_electron_affinity_eV": 2.21}, "fit": "2 cells of SrP(10-10) on 2 of ZrO₂(111), with [1-210] along [10-1], in 99.2 Å² and 264 atoms; the film is strained by +3.4% and −1.2% in the plane and −0.4% along its normal", "values": {"valence_offset_eV": 3.05, "conduction_offset_eV": -1.02, "work_of_separation_J_per_m2": 1.12, "shortest_distance_across_A": 2.32, "interface_dipole_eV": -1.51, "alignment": "straddling (type I), with the lower conduction edge in SrP and the higher valence edge in SrP"}, "standard_errors": {}, "definitions": {"valence_offset_eV": "The film's valence edge less the substrate's.", "conduction_offset_eV": "The film's conduction edge less the substrate's.", "work_of_separation_J_per_m2": "The energy to part the interface into two relaxed slabs, with the film still strained.", "shortest_distance_across_A": "The shortest distance between an atom of the substrate and one of the film.", "interface_dipole_eV": "How far joining raises the film's levels against the substrate's, from where a common vacuum level puts them."}, "search": ["the learned potential PET-MAD, with D3's dispersion, relaxed 32 placings, and has a work of separation of 1.14 J/m² for this one", "ZrO₂ ends, before relaxing and in one cell of its face, in O₂, O₂ at 0.6 Å, Zr₃ at 1.1 Å, Zr at 1.4 Å", "SrP ends, before relaxing and in one cell of its face, in SrP₂, Sr at 0.4 Å, Sr₂P₂ at 2.5 Å"], "other_endings": [], "bonding": "shortest distance across 2.32 Å (Sr–O, the film's atom first); contacts within 1.17 times their covalent radii and 0.7 Å of both atoms' shortest: Sr–O 5.0 per nm² at 2.32–3.00 Å, P–Zr 4.0 per nm² at 2.91–3.01 Å", "structure": {"cell_A": [[4.211, 6.769, 0.0], [-10.443, 6.769, 0.0], [0.0, 0.0, 60.48]], "symbols": "O O O O Zr Zr Zr Zr O O O O O O O O Zr Zr Zr Zr O O O O O O O O Zr Zr Zr Zr O O O O O O O O Zr Zr Zr Zr O O O O O O O O Zr Zr Zr Zr O O O O O O O O Zr Zr Zr Zr O O O O O O O O Zr Zr Zr Zr O O O O O O O O Zr Zr Zr Zr O O O O O O O O Zr Zr Zr Zr O O O O O O O O Zr Zr Zr Zr O O O O O O O O Zr Zr Zr Zr O O O O O O O O Zr Zr Zr Zr O O O O O O O O Zr Zr Zr Zr O O O O O O O O Zr Zr Zr Zr O O O O Sr P P Sr Sr Sr P P Sr P P Sr Sr P P Sr Sr Sr P P Sr P P Sr Sr P P Sr Sr Sr P P Sr P P Sr Sr P P Sr Sr Sr P P Sr P P Sr Sr P P Sr Sr Sr P P Sr P P Sr Sr P P Sr Sr Sr P P Sr P P Sr Sr P P Sr Sr Sr P P Sr P P Sr Sr P P Sr Sr Sr P P Sr P P Sr", "substrate_atoms": 168, "positions_from_the_learned_potential_A": [[-4.32, 8.19, 6.93], [-7.26, 8.88, 7.19], [-2.03, 6.33, 7.24], [1.49, 5.47, 7.44], [3.32, 6.47, 7.88], [-7.61, 6.9, 7.94], [-5.36, 9.42, 8.12], [1.76, 3.42, 8.2], [-6.76, 11.07, 8.54], [-0.31, 3.42, 8.58], [-5.66, 7.64, 9.05], [-8.63, 8.32, 9.19], [-0.54, 5.91, 9.72], [3.84, 6.56, 9.92], [1.68, 4.11, 10.15], [-5.33, 9.89, 10.34], [-0.35, 4.11, 10.66], [-6.85, 11.35, 10.78], [-8.92, 7.32, 10.95], [-5.02, 7.77, 11.06], [-0.0, 2.0, 11.39], [-7.02, 7.74, 11.58], [-1.9, 5.33, 11.79], [2.57, 6.01, 12.05], [-7.33, 10.33, 12.51], [0.25, 4.26, 12.77], [-5.08, 8.65, 13.0], [-8.98, 7.6, 13.18], [-7.07, 8.57, 13.55], [-0.05, 2.28, 13.62], [2.12, 5.0, 13.78], [-1.3, 5.48, 13.86], [0.6, 6.45, 14.23], [-6.41, 12.17, 14.4], [1.82, 3.02, 14.64], [-1.04, 3.73, 14.9], [-0.5, 1.24, 15.35], [-6.47, 8.72, 15.61], [-1.36, 6.34, 15.84], [2.07, 5.28, 16.02], [-6.47, 13.03, 16.39], [0.55, 6.74, 16.46], [-4.6, 9.45, 16.62], [-8.03, 9.93, 16.7], [-6.12, 10.91, 17.07], [0.43, 3.08, 17.24], [-4.91, 7.48, 17.48], [-7.77, 8.18, 17.74], [0.11, 5.7, 18.19], [-2.76, 6.4, 18.45], [2.35, 4.03, 18.68], [-4.66, 9.74, 18.86], [0.37, 3.95, 19.23], [-6.17, 11.2, 19.3], [-8.21, 7.14, 19.46], [-4.31, 7.62, 19.54], [0.72, 1.83, 19.91], [-6.3, 7.54, 20.08], [-1.19, 5.16, 20.32], [3.28, 5.87, 20.58], [-6.57, 10.18, 21.07], [0.97, 4.08, 21.31], [-4.36, 8.46, 21.53], [-8.27, 7.42, 21.71], [-6.35, 8.37, 22.05], [0.64, 2.1, 22.16], [2.88, 4.84, 22.29], [-0.57, 5.28, 22.38], [1.31, 6.29, 22.73], [-5.7, 12.09, 23.02], [-7.88, 9.61, 23.12], [-0.4, 3.51, 23.37], [0.34, 1.12, 23.95], [-5.78, 8.47, 24.13], [-0.63, 5.98, 24.43], [2.75, 5.09, 24.58], [-2.68, 5.98, 24.8], [1.32, 6.7, 24.83], [-0.78, 2.53, 25.18], [-7.31, 9.77, 25.11], [-5.47, 10.74, 25.66], [1.14, 3.11, 25.81], [-3.98, 7.32, 26.03], [-6.76, 8.42, 26.48], [-1.21, 1.42, 6.93], [0.07, 8.88, 7.19], [-9.36, 6.33, 7.24], [-5.83, 5.47, 7.44], [-4.01, 6.47, 7.88], [-0.28, 6.9, 7.94], [-2.24, 2.65, 8.12], [-1.36, 10.19, 8.2], [-3.65, 4.3, 8.54], [-3.43, 10.19, 8.58], [1.67, 7.64, 9.05], [-1.3, 8.32, 9.19], [-7.87, 5.91, 9.72], [-3.48, 6.56, 9.92], [-5.65, 4.11, 10.15], [-2.21, 3.12, 10.34], [-3.47, 10.88, 10.66], [-3.73, 4.58, 10.78], [-1.59, 7.32, 10.95], [2.31, 7.77, 11.06], [-3.12, 8.77, 11.39], [0.31, 7.74, 11.58], [-5.02, 12.1, 11.79], [-4.76, 6.01, 12.05], [-4.21, 3.56, 12.51], [-2.87, 11.03, 12.77], [-1.97, 1.88, 13.0], [-1.65, 7.6, 13.18], [0.25, 8.57, 13.55], [-3.17, 9.05, 13.62], [-5.21, 5.0, 13.78], [-4.42, 12.25, 13.86], [-6.72, 6.45, 14.23], [-3.29, 5.4, 14.4], [-1.3, 9.79, 14.64], [-4.16, 10.49, 14.9], [-3.61, 8.01, 15.35], [0.85, 8.72, 15.61], [-8.69, 6.34, 15.84], [-5.26, 5.28, 16.02], [-3.35, 6.26, 16.39], [-6.78, 6.74, 16.46], [-1.49, 2.68, 16.62], [-0.7, 9.93, 16.7], [-3.0, 4.14, 17.07], [-2.69, 9.85, 17.24], [2.42, 7.48, 17.48], [-0.44, 8.18, 17.74], [-7.22, 5.7, 18.19], [-5.87, 13.17, 18.45], [-4.97, 4.03, 18.68], [-1.54, 2.97, 18.86], [-2.75, 10.72, 19.23], [-3.06, 4.43, 19.3], [-0.88, 7.14, 19.46], [-1.19, 0.85, 19.54], [-2.4, 8.6, 19.91], [1.03, 7.54, 20.08], [-4.3, 11.93, 20.32], [-4.05, 5.87, 20.58], [-3.54, 3.41, 21.05], [-2.16, 10.86, 21.29], [-1.25, 1.68, 21.53], [-0.92, 7.44, 21.72], [0.96, 8.45, 22.03], [-2.43, 8.89, 22.1], [-4.57, 4.85, 22.31], [-7.93, 5.35, 22.39], [-6.07, 6.28, 22.73], [-2.64, 5.31, 22.88], [-0.59, 9.66, 23.22], [-3.5, 10.32, 23.36], [-2.84, 7.85, 23.83], [-2.62, 1.78, 24.06], [-7.93, 6.2, 24.56], [-4.68, 5.18, 24.65], [-5.79, 12.88, 25.05], [-6.13, 6.7, 25.23], [-3.77, 9.26, 25.04], [-4.27, 2.97, 25.34], [-2.37, 3.99, 25.4], [-2.06, 9.74, 25.84], [3.08, 7.27, 25.85], [0.13, 7.84, 26.08], [3.14, 6.36, 53.55], [-6.79, 10.24, 53.39], [0.33, 5.65, 53.37], [-2.02, 3.99, 53.24], [0.21, 7.57, 51.1], [1.41, 3.6, 51.2], [-9.61, 7.28, 51.26], [-1.08, 1.77, 51.27], [-2.1, 3.85, 49.07], [-6.86, 10.22, 48.86], [0.37, 5.59, 48.86], [3.32, 6.68, 48.66], [1.21, 3.3, 46.74], [-8.96, 6.84, 46.54], [-1.74, 2.2, 46.54], [0.0, 7.23, 46.33], [-1.93, 4.16, 44.23], [3.5, 6.98, 44.23], [-7.5, 10.68, 44.23], [1.01, 5.13, 44.23], [0.0, 7.23, 42.12], [-8.96, 6.84, 41.91], [-1.74, 2.2, 41.91], [1.21, 3.3, 41.71], [3.32, 6.68, 39.8], [-6.86, 10.22, 39.6], [0.37, 5.59, 39.6], [-2.1, 3.85, 39.39], [0.18, 7.55, 37.28], [1.39, 3.59, 37.29], [-9.61, 7.29, 37.28], [-1.1, 1.75, 37.29], [-2.1, 3.85, 35.18], [-6.86, 10.22, 34.97], [0.37, 5.59, 34.97], [3.32, 6.68, 34.77], [1.21, 3.3, 32.86], [-8.96, 6.84, 32.66], [-1.74, 2.2, 32.65], [0.03, 7.25, 32.47], [-1.86, 4.26, 30.45], [3.52, 6.92, 30.26], [-7.48, 10.62, 30.37], [1.09, 5.15, 30.34], [0.11, 7.48, 28.37], [-9.04, 6.58, 27.91], [-1.72, 2.51, 28.1], [1.15, 2.88, 28.12], [-2.09, 9.74, 53.55], [-1.57, 6.86, 53.39], [-4.89, 9.03, 53.37], [-7.24, 7.37, 53.24], [-5.01, 10.96, 51.1], [-3.81, 6.98, 51.2], [-4.39, 3.9, 51.26], [-6.3, 5.15, 51.27], [-7.32, 7.23, 49.07], [-1.64, 6.84, 48.86], [-4.86, 8.97, 48.86], [-1.9, 10.06, 48.66], [-4.01, 6.68, 46.74], [-3.74, 3.45, 46.54], [-6.96, 5.59, 46.54], [-5.22, 10.62, 46.33], [-7.15, 7.55, 44.23], [-1.72, 10.36, 44.23], [-2.28, 7.29, 44.23], [-4.22, 8.51, 44.23], [-5.22, 10.61, 42.12], [-3.74, 3.45, 41.91], [-6.96, 5.59, 41.91], [-4.01, 6.68, 41.71], [-1.9, 10.07, 39.8], [-1.64, 6.84, 39.6], [-4.86, 8.97, 39.6], [-7.32, 7.23, 39.39], [-5.04, 10.93, 37.28], [-3.83, 6.98, 37.29], [-4.39, 3.91, 37.28], [-6.32, 5.13, 37.29], [-7.32, 7.23, 35.18], [-1.64, 6.84, 34.97], [-4.86, 8.97, 34.97], [-1.9, 10.06, 34.77], [-4.01, 6.68, 32.86], [-3.74, 3.45, 32.66], [-6.96, 5.59, 32.65], [-5.22, 10.63, 32.46], [-7.2, 7.46, 30.29], [-1.75, 10.38, 30.29], [-2.27, 7.36, 30.41], [-4.22, 8.56, 30.42], [-5.27, 10.46, 28.1], [-3.68, 3.61, 28.15], [-7.03, 5.58, 27.88], [-4.2, 6.53, 28.22]], "relaxed_positions_A": [[-4.32, 8.19, 6.93], [-7.26, 8.88, 7.19], [-2.03, 6.33, 7.24], [1.49, 5.47, 7.44], [3.32, 6.47, 7.88], [-7.61, 6.9, 7.94], [-5.36, 9.42, 8.12], [1.76, 3.42, 8.2], [-6.76, 11.07, 8.54], [-0.31, 3.42, 8.58], [-5.66, 7.64, 9.05], [-8.63, 8.32, 9.19], [-0.54, 5.91, 9.72], [3.84, 6.56, 9.92], [1.68, 4.11, 10.15], [-5.33, 9.89, 10.34], [-0.35, 4.11, 10.66], [-6.85, 11.35, 10.78], [-8.92, 7.32, 10.95], [-5.02, 7.77, 11.06], [-0.0, 2.0, 11.39], [-7.02, 7.74, 11.58], [-1.9, 5.33, 11.79], [2.57, 6.01, 12.05], [-7.33, 10.33, 12.51], [0.25, 4.26, 12.77], [-5.08, 8.65, 13.0], [-8.98, 7.6, 13.18], [-7.07, 8.57, 13.55], [-0.05, 2.28, 13.62], [2.12, 5.0, 13.78], [-1.3, 5.48, 13.86], [0.6, 6.45, 14.23], [-6.41, 12.17, 14.4], [1.82, 3.02, 14.64], [-1.04, 3.73, 14.9], [-0.5, 1.24, 15.35], [-6.47, 8.72, 15.61], [-1.36, 6.34, 15.84], [2.07, 5.28, 16.02], [-6.47, 13.03, 16.39], [0.55, 6.74, 16.46], [-4.6, 9.45, 16.62], [-8.03, 9.93, 16.7], [-6.12, 10.91, 17.07], [0.43, 3.08, 17.24], [-4.91, 7.48, 17.48], [-7.77, 8.18, 17.74], [0.11, 5.7, 18.19], [-2.76, 6.4, 18.45], [2.35, 4.03, 18.68], [-4.66, 9.74, 18.86], [0.37, 3.95, 19.23], [-6.17, 11.2, 19.3], [-8.21, 7.14, 19.46], [-4.31, 7.62, 19.54], [0.72, 1.83, 19.91], [-6.3, 7.54, 20.08], [-1.19, 5.16, 20.32], [3.28, 5.87, 20.58], [-6.57, 10.18, 21.05], [0.97, 4.09, 21.3], [-4.36, 8.47, 21.52], [-8.28, 7.42, 21.7], [-6.35, 8.36, 22.06], [0.64, 2.1, 22.17], [2.88, 4.83, 22.29], [-0.58, 5.28, 22.39], [1.32, 6.29, 22.73], [-5.7, 12.09, 23.01], [-7.87, 9.61, 23.11], [-0.39, 3.52, 23.37], [0.36, 1.13, 23.95], [-5.79, 8.46, 24.13], [-0.63, 5.99, 24.41], [2.76, 5.08, 24.58], [-2.68, 5.99, 24.79], [1.32, 6.69, 24.83], [-0.77, 2.54, 25.2], [-7.3, 9.77, 25.11], [-5.45, 10.73, 25.65], [1.14, 3.13, 25.81], [-3.99, 7.33, 26.03], [-6.76, 8.44, 26.48], [-1.21, 1.42, 6.93], [0.07, 8.88, 7.19], [-9.36, 6.33, 7.24], [-5.83, 5.47, 7.44], [-4.01, 6.47, 7.88], [-0.28, 6.9, 7.94], [-2.24, 2.65, 8.12], [-1.36, 10.19, 8.2], [-3.65, 4.3, 8.54], [-3.43, 10.19, 8.58], [1.67, 7.64, 9.05], [-1.3, 8.32, 9.19], [-7.87, 5.91, 9.72], [-3.48, 6.56, 9.92], [-5.65, 4.11, 10.15], [-2.21, 3.12, 10.34], [-3.47, 10.88, 10.66], [-3.73, 4.58, 10.78], [-1.59, 7.32, 10.95], [2.31, 7.77, 11.06], [-3.12, 8.77, 11.39], [0.31, 7.74, 11.58], [-5.02, 12.1, 11.79], [-4.76, 6.01, 12.05], [-4.21, 3.56, 12.51], [-2.87, 11.03, 12.77], [-1.97, 1.88, 13.0], [-1.65, 7.6, 13.18], [0.25, 8.57, 13.55], [-3.17, 9.05, 13.62], [-5.21, 5.0, 13.78], [-4.42, 12.25, 13.86], [-6.72, 6.45, 14.23], [-3.29, 5.4, 14.4], [-1.3, 9.79, 14.64], [-4.16, 10.49, 14.9], [-3.61, 8.01, 15.35], [0.85, 8.72, 15.61], [-8.69, 6.34, 15.84], [-5.26, 5.28, 16.02], [-3.35, 6.26, 16.39], [-6.78, 6.74, 16.46], [-1.49, 2.68, 16.62], [-0.7, 9.93, 16.7], [-3.0, 4.14, 17.07], [-2.69, 9.85, 17.24], [2.42, 7.48, 17.48], [-0.44, 8.18, 17.74], [-7.22, 5.7, 18.19], [-5.87, 13.17, 18.45], [-4.97, 4.03, 18.68], [-1.54, 2.97, 18.86], [-2.75, 10.72, 19.23], [-3.06, 4.43, 19.3], [-0.88, 7.14, 19.46], [-1.19, 0.85, 19.54], [-2.4, 8.6, 19.91], [1.03, 7.54, 20.08], [-4.3, 11.93, 20.32], [-4.05, 5.87, 20.58], [-3.53, 3.4, 21.03], [-2.16, 10.86, 21.28], [-1.25, 1.68, 21.52], [-0.92, 7.44, 21.7], [0.95, 8.45, 22.04], [-2.44, 8.89, 22.11], [-4.57, 4.85, 22.32], [-7.93, 5.35, 22.4], [-6.07, 6.28, 22.71], [-2.64, 5.3, 22.87], [-0.59, 9.66, 23.2], [-3.5, 10.32, 23.36], [-2.85, 7.85, 23.81], [-2.64, 1.78, 24.07], [-7.93, 6.2, 24.55], [-4.67, 5.19, 24.63], [-5.78, 12.88, 25.06], [-6.13, 6.69, 25.26], [-3.77, 9.26, 25.05], [-4.26, 2.96, 25.36], [-2.36, 4.0, 25.39], [-2.04, 9.73, 25.81], [3.08, 7.27, 25.84], [0.14, 7.82, 26.1], [3.15, 6.37, 53.54], [-6.77, 10.26, 53.39], [0.35, 5.67, 53.37], [-2.0, 4.0, 53.23], [0.23, 7.59, 51.09], [1.43, 3.61, 51.19], [-9.59, 7.3, 51.25], [-1.06, 1.78, 51.26], [-2.08, 3.86, 49.06], [-6.84, 10.24, 48.85], [0.38, 5.6, 48.85], [3.34, 6.7, 48.65], [1.23, 3.31, 46.74], [-8.95, 6.85, 46.54], [-1.72, 2.22, 46.53], [0.02, 7.25, 46.33], [-1.91, 4.18, 44.22], [3.52, 6.99, 44.22], [-7.48, 10.69, 44.22], [1.02, 5.15, 44.22], [0.02, 7.25, 42.11], [-8.95, 6.85, 41.91], [-1.72, 2.22, 41.91], [1.23, 3.31, 41.7], [3.34, 6.7, 39.79], [-6.84, 10.24, 39.59], [0.38, 5.6, 39.59], [-2.08, 3.86, 39.38], [0.2, 7.56, 37.28], [1.41, 3.61, 37.28], [-9.59, 7.31, 37.28], [-1.08, 1.76, 37.28], [-2.08, 3.86, 35.17], [-6.84, 10.24, 34.96], [0.38, 5.6, 34.96], [3.34, 6.7, 34.76], [1.23, 3.31, 32.85], [-8.95, 6.85, 32.65], [-1.72, 2.22, 32.64], [0.04, 7.26, 32.46], [-1.84, 4.26, 30.43], [3.55, 6.93, 30.24], [-7.46, 10.63, 30.35], [1.11, 5.15, 30.31], [0.14, 7.47, 28.39], [-9.04, 6.58, 27.87], [-1.69, 2.52, 28.06], [1.19, 2.89, 28.13], [-2.07, 9.76, 53.54], [-1.55, 6.87, 53.39], [-4.87, 9.05, 53.37], [-7.22, 7.39, 53.23], [-5.0, 10.97, 51.09], [-3.8, 7.0, 51.19], [-4.37, 3.91, 51.25], [-6.28, 5.17, 51.26], [-7.3, 7.25, 49.06], [-1.62, 6.85, 48.85], [-4.84, 8.99, 48.85], [-1.88, 10.08, 48.65], [-3.99, 6.7, 46.74], [-3.72, 3.47, 46.54], [-6.94, 5.6, 46.53], [-5.2, 10.63, 46.33], [-7.13, 7.56, 44.22], [-1.7, 10.38, 44.22], [-2.26, 7.31, 44.22], [-4.2, 8.53, 44.22], [-5.2, 10.63, 42.11], [-3.72, 3.47, 41.91], [-6.94, 5.6, 41.91], [-3.99, 6.7, 41.7], [-1.88, 10.08, 39.79], [-1.62, 6.85, 39.59], [-4.84, 8.99, 39.59], [-7.3, 7.25, 39.38], [-5.02, 10.95, 37.28], [-3.81, 6.99, 37.28], [-4.37, 3.92, 37.28], [-6.3, 5.15, 37.28], [-7.3, 7.25, 35.17], [-1.62, 6.85, 34.96], [-4.84, 8.99, 34.96], [-1.88, 10.08, 34.76], [-3.99, 6.7, 32.85], [-3.72, 3.47, 32.65], [-6.94, 5.6, 32.64], [-5.2, 10.64, 32.45], [-7.18, 7.47, 30.28], [-1.74, 10.39, 30.27], [-2.26, 7.36, 30.39], [-4.19, 8.56, 30.41], [-5.25, 10.45, 28.11], [-3.67, 3.6, 28.14], [-7.01, 5.58, 27.85], [-4.18, 6.52, 28.23]], "largest_force_eV_per_A": 0.012}, "run_times": ["structure search with the learned potential PET-MAD and D3 (264 atoms): 855 s on 16 vCPUs (AMD EPYC).", "r²SCAN+rVV10 potentials and edges of a bulk crystal in our DFT code, 2 runs (12 atoms): 6 to 7 s each on 16 vCPUs (AMD EPYC).", "HSE06 band edges of a bulk crystal in our DFT code, 2 runs (12 atoms): 7 to 15 s each on 16 vCPUs (AMD EPYC).", "r²SCAN+rVV10 relaxation of a slab in our DFT code, 3 runs (96 to 264 atoms): 158 to 1,186 s each on 16 vCPUs (Intel Xeon).", "r²SCAN+rVV10 single point of a slab in our DFT code (264 atoms): 333 s on 60 vCPUs (Intel Xeon).", "r²SCAN+rVV10 single point of a slab in our DFT code, 2 runs (96 to 168 atoms): 65 to 152 s each on 16 vCPUs (AMD EPYC, Intel Xeon)."]}